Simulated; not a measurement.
{"formula": "Cu4SiP10", "space_group": "R3m", "property": "Bader charges", "method": {"name": "r²SCAN, with Bader's analysis of the density", "program": "our DFT code", "known_error": "In our tests on over 100 crystals, our DFT code's and VASP's mean charges of an element differed by 0.01 e in the median, and by about 0.3 e at most, in perchlorates, where our DFT code's match a calculation with all the electrons."}, "notes": ["Sites are numbered by element in the order of the structure's list, and are given only where an element's atoms differ by 0.05 e or more.", "A Bader charge is not an oxidation state: in a salt it's usually smaller, and in an alloy it also counts how the atoms share the space.", "Our own script averages the atoms' charges, and gives any maximum of the density on a bond between two like atoms of a non-metal or metalloid to those atoms.", "Electrons between the atoms, as in an electride, count as an atom's unless the density has a maximum there."], "values": {"mean_charges_e": {"Cu": 0.22, "Si": 0.72, "P": -0.16}, "charges_of_unlike_sites_e": {"P1": -0.13, "P2": -0.13, "P3": -0.26, "P4": -0.11}, "mean_basin_volumes_Å3": {"Cu": 13.8, "Si": 15.4, "P": 17.9}}, "structure": {"cell": {"a": 7.048, "c": 17.418}, "sites": [["Cu", "3a", 0, 0, 0], ["Cu", "9b", 0.1313, 0.8687, 0.4697], ["Si", "3a", 0, 0, 0.5875], ["P", "3a", 0, 0, 0.1261], ["P", "9b", 0.1653, 0.8347, 0.8309], ["P", "9b", 0.1648, 0.8352, 0.3355], ["P", "9b", 0.1668, 0.8332, 0.9546]], "relaxed_in": "r²SCAN", "starting_structure": "a guess, made by putting other elements into another crystal's structure, and relaxing or resizing it with learned potentials"}, "ground_state": {"method": "r²SCAN", "program": "our DFT code", "energy_above_hull_meV_per_atom": 66, "magnetic_order": "none"}, "run_times": {"this_property": ["Our DFT code, r²SCAN single point with Bader charges (15 atoms, 7×7×7 k-mesh): 38 s on 4 vCPUs (AMD EPYC)."]}}